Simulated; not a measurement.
{"formula": "GeTaTe6", "space_group": "C2/m", "property": "plasma frequency and Fermi velocity", "method": {"name": "r²SCAN+rVV10", "program": "The DFT code and BoltzTraP2 26.3.1", "known_error": "In our tests on 28 metals, its plasma frequencies missed the measured ones by 13% in the median and were mostly too high, most of all in the magnets Fe and FeSn, at 1.7 and 2.6 times the measured."}, "notes": ["BoltzTraP2 interpolated the bands from 2472 irreducible k-points. The sums over the Fermi surface are at 300 K, without spin–orbit coupling. The plasma frequency is Drude's, unscreened. All electrons are taken to have one mean free path λ, which isn't calculated. Correlations that make electrons heavier are left out."], "values": {"plasma_frequency_eV": 2.43, "rms_fermi_velocity_1e5_m_per_s": 3.83, "resistivity_times_mean_free_path_1e-16_ohm_m2": 35.4, "lowest_plasma_frequency_eV": 1.09, "highest_plasma_frequency_eV": 2.89, "resistivity_times_mean_free_path_along_best_axis_1e-16_ohm_m2": 26.1, "resistivity_times_mean_free_path_along_worst_axis_1e-16_ohm_m2": 120}, "structure": {"cell": {"a": 14.087, "b": 3.856, "c": 18.009, "beta": 107.08}, "sites": [["Ge", "4i", 0.2193, 0, 0.4083], ["Ta", "4i", 0.2259, 0, 0.2592], ["Te", "4i", 0.0749, 0, 0.1112], ["Te", "4i", 0.1326, 0, 0.651], ["Te", "4i", 0.1912, 0, 0.8226], ["Te", "4i", 0.3294, 0, 0.9799], ["Te", "4i", 0.3798, 0, 0.5408], ["Te", "4i", 0.4246, 0, 0.7414]], "relaxed_in": "r²SCAN+rVV10", "starting_structure": "a guess, made by putting other elements into another crystal's structure, and relaxing or resizing it with learned potentials"}, "ground_state": {"method": "r²SCAN+rVV10", "program": "dft", "energy_above_hull_meV_per_atom": 16, "magnetic_order": "none"}, "notes_on_the_results": {"notes": ["The plasma frequency is 2.89 eV at 3° from c, 2.87 along b and 1.09 at 3° from the normal to the bc plane, with a root mean square of 2.43. On their own k-mesh, these sums have 0.45 states per eV and atom at the Fermi level.", "The resistivity times λ is 26.1 × 10⁻¹⁶ Ω m² at 2° from c, 26.3 along b and 120 at 2° from the normal to the bc plane, with a harmonic mean of 35.4."]}, "run_times": {"this_property": ["r²SCAN+rVV10 single point with band energies, 10 runs (16 atoms, 108 k-points): from 32 s (bands at 48 k-points) to 3.3 min (bands at 1,236 k-points) on 16 vCPUs, summing to 13 min.", "BoltzTraP2, band interpolation and Boltzmann transport, 5 runs (16 atoms, 5 bands): from 3 s (48 irreducible k-points) to 41 s (2,472 irreducible k-points) on 4 vCPUs (AMD EPYC), summing to 58 s.", "Together these used 3.5 vCPU-hours."]}}